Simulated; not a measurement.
{"series": "A film of polar (Pca2₁) HfO₂ (001), 8 cation planes thick, at the polar bulk's lattice, between Rh(110) electrodes, polarised upwards, with one O moved from the film's outermost layer into the electrode", "what_changes": "the defect's depth, from the bottom", "about": "These values are gathered from the members' own records, and the series may have further members that aren't given here. A pair of members is compared in the methods that have both. The methods disagree on it if two put it in opposite orders, each by more than any stated margin, and it's otherwise too close to tell if one is within that margin. Signs are counted likewise. A percentage is null where the mean size is within the margin. Agreement between methods doesn't show that they're right.", "quantities": [{"quantity": "the energy to make the defect, in eV", "methods_and_checks": ["Each is a shorted, periodic stack at 0 K, relaxed in r²SCAN+rVV10 in VASP from one domain, with interfaces that the learned potential PET-MAD proposed. The other methods are single points on that structure. The electrodes are strained onto the film, by amounts and in cells that can differ between members. An alloy is one ordered arrangement. A stack with an electrode of pure Fe, Co or Ni has collinear spin, and any other has no spin, even if it's magnetic. A defect can trade electrons with the electrodes, and a charged one is then a sheet of charge, which can cost more than a dilute one would. Against measurements of which electrode takes more oxygen from Hf₀.₅Zr₀.₅O₂, three of four pairs are in the right order, which just misses our mark. TiN rightly comes before RuO₂, Mo and Pt, but W wrongly comes after Pt, by 0.3 eV (9%). Faces of nearly the same energy can have very different barriers, and the search can miss a lower one. Between HfO₂, Hf₀.₅Zr₀.₅O₂ and ZrO₂ on one electrode, beyond the usual shift between those films, 30% of the barriers differed by over 0.25 eV (14% of their mean), and the worst by 2.5 eV, which can reverse the change on switching. So such a difference may come from the face that was found, and not from the film or electrode."], "members": [{"member": "at the bottom face", "note": "There is one in 79 Å², and the emptied site is -1.4 Å above the bottom cation plane and the atom is -3.6 Å above the bottom cation plane. It has doubts on a distorted electrode.", "r²SCAN+rVV10": 3.11, "PBEsol": 2.88, "LDA": 2.78, "RPBE": 3.07}, {"member": "at the top face", "note": "There is one in 79 Å², and the emptied site is 17.9 Å above the bottom cation plane and the atom is 20.6 Å above the bottom cation plane. It has doubts on a distorted electrode.", "r²SCAN+rVV10": 4.02, "PBEsol": 3.78, "LDA": 3.68, "RPBE": 3.93}], "agreement": {"margin": 0.05, "all methods": {"on_each_member's_sign": {"agree": 2, "disagree": 0}, "on_each_pair's_order": {"agree": 1, "disagree": 0}}, "PBEsol against r²SCAN+rVV10": {"on_each_member's_sign": {"agree": 2, "disagree": 0}, "on_each_pair's_order": {"agree": 1, "disagree": 0}, "mean_difference": -0.235, "mean_absolute_difference_as_percent_of_the_mean_size": 6.6, "mean_absolute_difference_in_changes_between_members_as_percent_of_their_mean_size": 1.1}, "LDA against r²SCAN+rVV10": {"on_each_member's_sign": {"agree": 2, "disagree": 0}, "on_each_pair's_order": {"agree": 1, "disagree": 0}, "mean_difference": -0.335, "mean_absolute_difference_as_percent_of_the_mean_size": 9.4, "mean_absolute_difference_in_changes_between_members_as_percent_of_their_mean_size": 1.1}, "RPBE against r²SCAN+rVV10": {"on_each_member's_sign": {"agree": 2, "disagree": 0}, "on_each_pair's_order": {"agree": 1, "disagree": 0}, "mean_difference": -0.065, "mean_absolute_difference_as_percent_of_the_mean_size": 1.8, "mean_absolute_difference_in_changes_between_members_as_percent_of_their_mean_size": 5.5}}}]}